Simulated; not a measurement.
{"reaction": "Ti(NH2)I3 + NH3 → Ti(NH2)2I2 + HI", "what": "Protolysis in the gas: the NH2 of NH3 takes the place of I on Ti, and that leaves with its H.", "about": "One reaction of two uncharged molecules in the gas. The first is a precursor for atomic layer or chemical vapour deposition, a fragment of one or the product of its earlier exchanges, and the other a co-reactant, etchant, by-product or radical that it may meet. Such reactions run where doses overlap, and are only analogues of those on a surface. The reaction was listed by rule, so the same pair may react faster in another way, and its molecules may never have been made. Each is taken as a monomer, though some, such as BH3 and many of Al's, dimerise. Formulas show which atoms are joined, and no multiple bonds.", "method": {"program": "PySCF 2.15.1, in Gaussian basis sets with density fitting. Elements beyond Kr have scalar-relativistic core potentials, and lighter ones no relativity.", "search": "The learned potential OrbMol-v2 searched each molecule's shapes, conformers and spins. It sought the path from random guesses with the bonds half made, and by drawing the free molecules together, and followed each saddle down on both sides. Isomers of one complex are taken to interconvert freely.", "structures": "The lowest few forms of each molecule and the lowest path's saddles were relaxed in ωB97X-D3(BJ), in def2-TZVP with def2-SVP on C and H. So were that path's intermediates, and the reactants' complex and the deepest one where the potential binds them by over 34 kJ/mol, in one whole spin. That functional also gave the harmonic vibrations (by finite differences), the dipoles, the Mayer bond orders and the Hirshfeld charges, whose free atoms are spherical, spin-restricted Hartree–Fock ones.", "energies": "Single points on those structures in def2-TZVPD, with no counterpoise correction. ωB97M-V is the main method, and each molecule has the spin that is lowest in it. Open shells are unrestricted, and so is a singlet saddle, pair's complex or molecule with a partly filled d shell, where ωB97X-D3(BJ) finds that lower. Those states were tested for stability only in that functional, from which the others start. The d⁰ molecules of Cr, Ru and Os were tested too, unless a doubt says otherwise, but are taken as open shells only where all four functionals prefer that by 8 kJ/mol or more, since exact exchange favours it. Other singlet molecules are restricted and untested. r²SCAN has no exact exchange, and usually puts barriers too low. Spin–orbit coupling is left out, but for the levels of free O, OH and halogen atoms, which are from separate first-order PBE0 runs in our DFT code.", "CCSD(T)": "On restricted Hartree–Fock orbitals with a frozen core, in def2-TZVPP, plus MP2's change on going to def2-QZVPP. It isn't extrapolated to a complete basis. Transition metals' outer s and p shells, and the d shells of Ga to Br and In to I, are correlated in these valence bases with no counterpoise correction, which overbinds their saddles and complexes (by up to 26 kJ/mol, or 39%, in a few tests in MP2).", "thermal_terms": "Ideal gases at 1 bar, of rigid rotors with unscaled harmonic vibrations, each in one conformer. The entropy of modes under about 100 cm⁻¹ is damped by Grimme's formula. All the methods share these terms.", "rates": "Transition-state theory from the free reactants over each saddle, with Eckart's tunnelling. That is in series with their meeting, as hard spheres 5 Å across, and with the products' parting, by detailed balance with such a meeting (or for a single product, with its falling apart at kT/h). They're forward rates, in the limit of high pressure, with any complex in a steady state. An error of 10 kJ/mol changes one eightfold at 300 °C. The shared entropies' error can be tenfold too, and isn't in the spread."}, "known_errors": ["Against measurements on small molecules, ωB97M-V missed three of our five marks. Its reaction enthalpies are off by 7 kJ/mol on average (8%) in 27 cases with no transition metal, which passed, and by 20 (24%) in 14 with one, which missed. Its 16 rates of abstraction are off threefold on average, which passed. Its 12 other rates are off twentyfold, and their changes between like cases by 106%, which missed. The worst are its only two of transition metals: Ti(NMe2)4 with NH3 is ten million times too slow, for no known reason, and Fe(CO)4 with H2, which changes spin, 20,000 times too fast. Its 20 activation energies are off by 7 kJ/mol (42%), which missed. In that order CCSD(T), which lacks that Ti case, is off by 6%, 16%, elevenfold, eightfold and 21%. Four more cases have no calculated rate. Nearly all the rates are of silanes and germanes, and none is of Mo, W, Ru, Rh or Ir, nor of an exchange between centres, a silylation, an addition to an oxo or a transfer of O.", "In 47 random cases with a rate, most of them small, a separate search from other random starts gave one over ten times higher in 1 (2%), by 300,000 times, and over ten times lower in 2.", "DFT refines only the potential's lowest saddle for a stage, unless that fails. "], "molecules": {"Ti(NH2)I3": {"spin": "singlet", "reacting_bonds": ["Ti–I 2.53 Å, order 1.20"], "dipole_D": 2.8, "symmetry_number": 1}, "NH3": {"spin": "singlet", "reacting_bonds": ["H–N 1.01 Å, order 1.00"], "dipole_D": 1.7, "symmetry_number": 3}, "Ti(NH2)2I2": {"spin": "singlet", "reacting_bonds": ["Ti–N 1.84 Å, order 1.29"], "dipole_D": 3.63, "symmetry_number": 1}, "HI": {"spin": "singlet", "reacting_bonds": ["H–I 1.61 Å, order 0.99"], "dipole_D": 0.51, "symmetry_number": 1}}, "reaction_enthalpy_at_298_K_kJ_mol": {"ωB97M-V": 45.9, "PW6B95-D3(BJ)": 62.5, "PBE0-D3(BJ)": 60.1, "r²SCAN-D4": 59.3, "CCSD(T)": 60.8, "range": "16.6 kJ/mol, 29% of their mean size", "signs": "agree"}, "of_which_zero_point_kJ_mol": -11.4, "reaction_entropy_at_298_K_J_mol_K": -8.2, "ωB97M-V_reaction_free_energy_at_1_bar_kJ_mol": {"100 °C": 48.3, "200 °C": 48.0, "300 °C": 47.3, "400 °C": 46.3}, "paths": [{"whole_spin": "singlet", "tries": 240, "path": "The lowest found. A lower one may exist.", "stages": [{"saddle_between": "the reactants' complex and the products' complex, by descents in DFT", "imaginary_mode_cm-1": "550i", "enthalpy_over_the_free_reactants_at_298_K_kJ_mol": {"ωB97M-V": 44.9, "PW6B95-D3(BJ)": 53.5, "PBE0-D3(BJ)": 37.4, "r²SCAN-D4": 35.2, "CCSD(T)": 51.8, "range": "18.3 kJ/mol, 41% of their mean size", "signs": "agree"}, "of_which_zero_point_kJ_mol": -9.2, "entropy_at_298_K_J_mol_K": -157.1, "parting": ["Ti–I 4.13 Å, order 0.07", "H–N 1.49 Å, order 0.23"], "forming": ["Ti–N 1.93 Å, order 0.97", "H–I 1.76 Å, order 0.75"], "charge_on_the_first_reactants_atoms_e": -0.09, "structure_Å": "Ti 0.00 0.00 0.00; I -1.87 -1.67 0.26; I -1.41 1.32 -3.65; I 1.75 -0.18 1.81; N -0.60 1.72 -0.08; H -1.07 2.05 -0.93; H -0.58 2.42 0.65; N 0.70 -0.30 -1.78; H 1.56 0.19 -2.04; H 0.75 -1.25 -2.13; H -0.28 0.39 -2.67"}], "lowest_complexes_found": [{"what": "the reactants' complex", "enthalpy_over_the_free_reactants_at_298_K_kJ_mol": {"ωB97M-V": -71.7, "PW6B95-D3(BJ)": -67.2, "PBE0-D3(BJ)": -70.0, "r²SCAN-D4": -64.0, "range": "7.7 kJ/mol, 11% of their mean size", "signs": "agree"}, "entropy_at_298_K_J_mol_K": -154.5, "parting": ["Ti–I 2.59 Å, order 1.10", "H–N 1.02 Å, order 0.96"], "forming": ["Ti–N 2.30 Å, order 0.40", "H–I 3.20 Å, order 0.00"], "charge_on_the_first_reactants_atoms_e": -0.21}]}], "rates": {"°C": [100, 200, 300, 400], "log10_rate_constant_cm3_per_molecule_and_s": {"ωB97M-V": [-20.8, -19.3, -18.3, -17.6], "PW6B95-D3(BJ)": [-22.1, -20.3, -19.1, -18.2], "PBE0-D3(BJ)": [-19.9, -18.6, -17.7, -17.0], "r²SCAN-D4": [-19.6, -18.3, -17.5, -16.8], "CCSD(T)": [-21.9, -20.1, -19.0, -18.1], "range": [2.5, 2.0, 1.6, 1.4]}, "ωB97M-V_log10_chance_per_collision": [-11.6, -10.1, -9.1, -8.4], "ωB97M-V_limited_at_300_°C_by": "a saddle", "ωB97M-V_tunnelling_factor_at_the_highest_saddle": [1.1, 1.1, 1.1, 1.0]}, "run_times": ["search over shapes, conformers and spins, with the learned potential OrbMol-v2, 4 runs (2 to 9 atoms): 7 to 25 s each on 4 vCPUs (AMD EPYC, Intel Xeon).", "ωB97X-D3(BJ) relaxations and vibrations, and single points in four functionals, in PySCF, 2 runs (7 to 9 atoms): 327 to 508 s each on 8 vCPUs (AMD EPYC).", "ωB97X-D3(BJ) relaxations and vibrations, and single points in four functionals, in PySCF, 2 runs (2 to 4 atoms): 11 to 16 s each on 4 vCPUs (AMD EPYC).", "search for a reaction's path, with the learned potential OrbMol-v2, 2 runs (11 atoms): 200 to 318 s each on 16 vCPUs (AMD EPYC, Intel Xeon).", "ωB97X-D3(BJ) saddle search and vibrations, and single points in four functionals, in PySCF (11 atoms): 2,636 s on 8 vCPUs (AMD EPYC).", "ωB97X-D3(BJ) relaxation of a complex, its vibrations, and single points in four functionals, in PySCF (11 atoms): 2,270 s on 8 vCPUs (AMD EPYC).", "CCSD(T) in a triple-zeta basis, and MP2 in that and a quadruple-zeta one, in PySCF (11 atoms): 3,818 s on 32 vCPUs (AMD EPYC).", "CCSD(T) in a triple-zeta basis, and MP2 in that and a quadruple-zeta one, in PySCF, 2 runs (7 to 9 atoms): 1,521 to 1,769 s each on 16 vCPUs (AMD EPYC).", "CCSD(T) in a triple-zeta basis, and MP2 in that and a quadruple-zeta one, in PySCF, 2 runs (2 to 4 atoms): 5 to 8 s each on 4 vCPUs (AMD EPYC)."]}